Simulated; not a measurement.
{"formula": "Ce4NiOS6", "space_group": "P6_3mc", "property": "a calculation that gave no result", "of": {"calculation": "small strains"}, "method": {"name": "small strains, for the crystal as relaxed in r²SCAN", "program": "The DFT code for the ground state"}, "notes": ["The remaining notes are on the crystal's structure and ground state.", "r²SCAN leaves the 4f electron of trivalent Ce at the Fermi level, which can make an insulator a metal. A partly filled 4f shell has several states in r²SCAN, and a calculation can end in one that is up to 0.1 eV per atom above the lowest.", "Without a U, r²SCAN can turn an insulating sulfide or selenide with moments into a metal, as r²SCAN did GaV₄S₈ in our tests, though most such metals had no gap in HSE06 either.", "r²SCAN can give a metal moments that are too large, or that the real one lacks, and can choose the wrong order."], "structure": {"cell": {"a": 9.133, "c": 6.926}, "sites": [["Ce", "2b", "1/3", "2/3", 0], ["Ce", "6c", 0.1928, 0.8072, 0.4588], ["Ni", "2a", 0, 0, 0.1319], ["O", "2b", "1/3", "2/3", 0.3477], ["S", "6c", 0.1339, 0.8661, 0.0689], ["S", "6c", 0.4684, 0.5316, 0.7363]], "relaxed_in": "r²SCAN", "starting_structure": "a guess, made by putting other elements into another crystal's structure, and relaxing or resizing it with learned potentials"}, "ground_state": {"method": "r²SCAN", "program": "dft", "energy_above_hull_meV_per_atom": 30, "magnetic_order": "ferrimagnetic"}, "notes_on_the_results": {"notes": ["A strained cell's electrons did not reach self-consistency."]}, "run_times": {"this_calculation": ["r²SCAN relaxation in a fixed cell for the elastic constants, 2 runs (24 atoms, 640 k-points, spin-polarised, 7 steps): 42 to 54 min each on 16 vCPUs (Intel Xeon).", "r²SCAN relaxation in a fixed cell for the elastic constants, with its SCF unconverged, 5 runs (24 atoms, 640 k-points, spin-polarised): 18 min to 2.0 h each on 16 vCPUs, summing to 5.3 h.", "Together these used 110 vCPU-hours."]}}